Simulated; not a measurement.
{"formula": "Ni6GeS2", "space_group": "I4mm", "property": "Bader charges", "method": {"name": "r²SCAN, with Bader's analysis of the density", "program": "our DFT code", "known_error": "In our tests on over 100 crystals, our DFT code's and VASP's mean charges of an element differed by 0.01 e in the median, and by about 0.3 e at most, in perchlorates, where our DFT code's match a calculation with all the electrons."}, "notes": ["Sites are numbered by element in the order of the structure's list, and are given only where an element's atoms differ by 0.05 e or more.", "A Bader charge is not an oxidation state: in a salt it's usually smaller, and in an alloy it also counts how the atoms share the space.", "Our own script averages the atoms' charges, and gives any maximum of the density on a bond between two like atoms of a non-metal or metalloid to those atoms.", "Electrons between the atoms, as in an electride, count as an atom's unless the density has a maximum there."], "caution": "The crystal's structure or ground state is in some doubt; see the notes after the results.", "structure": {"cell": {"a": 3.517, "c": 17.839}, "sites": [["Ni", "2a", 0, 0, 0], ["Ni", "2a", 0, 0, 0.2916], ["Ni", "4b", 0, 0.5, 0.1002], ["Ni", "4b", 0, 0.5, 0.3988], ["Ge", "2a", 0, 0, 0.4981], ["S", "2a", 0, 0, 0.173], ["S", "2a", 0, 0, 0.8186]], "relaxed_in": "r²SCAN", "starting_structure": "a guess, made by putting other elements into a structure that a learned potential had relaxed, and scaling its cell"}, "values": {"mean_charges_e": {"Ni": 0.18, "Ge": 0.21, "S": -0.63}, "charges_of_unlike_sites_e": {"Ni1": -0.08, "Ni2": 0.47, "Ni3": 0.21, "Ni4": 0.13, "S1": -0.6, "S2": -0.67}, "mean_basin_volumes_Å3": {"Ni": 10.5, "Ge": 12.4, "S": 17.5}}, "ground_state": {"method": "r²SCAN", "program": "our DFT code", "energy_above_hull_meV_per_atom": 42, "magnetic_order": "ferrimagnetic", "kind_of_order_is_decided_in_this_method": false}, "notes_on_the_results": {"notes": ["The remaining notes are on the crystal's structure and ground state.", "The magnetic order is undecided, since the lowest states are too close to rank with confidence. DFT often gives a metal weak moments that the real one lacks, so this one's may not be real."]}, "run_times": {"this_property": ["Our DFT code, r²SCAN single point with Bader charges (18 atoms, 400 k-points, spin-polarised): 14 min on 16 vCPUs (AMD EPYC)."]}}